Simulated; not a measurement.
{"series": "Wet etching by HF with H₃O⁺, with 3 further water molecules: Si–OH, with H or GeH₃ on the centre", "what_changes": "the number of GeH₃ groups on the centre", "about": "These values are gathered from the members' own records, and the series may have further members that aren't given here. A pair of members is compared in the methods that have both. The methods disagree on it if two put it in opposite orders, each by more than any stated margin, and it's otherwise too close to tell if one is within that margin. Signs are counted likewise. A percentage is null where the mean size is within the margin. Agreement between methods doesn't show that they're right.", "quantities": [{"quantity": "the free-energy barrier at 25 °C, in kJ/mol, as the largest rise from the separate reactants, their complex or an intermediate", "methods_and_checks": ["Each cluster is a free molecule, whose name gives the bond that breaks after a dash, or as atoms 1 and 2 of its SMILES, and one step's rate isn't a film's etch rate. The functionals' values are def2-TZVPD single points by PySCF 2.15.1, in SMD water unless another continuum is named, on B3LYP-D4's structures, which a learned potential proposed, and with B3LYP-D4's vibrations. Any CCSD(T) is Psi4 1.11's DLPNO, with MP2's correction to the basis limit and ωB97M-V's solvation. The separate reactants are the cluster alone, and the etchant with its waters, each at 1 mol/L but for water, which is pure. Every method's barrier is along the path whose top is the lowest found by ωB97M-V, though it may start from a minimum beside that path, and every method's highest free energy is on that same path, which needn't be the lowest by the other methods. These calculations missed their check against measurements. ωB97M-V's barriers are 13 kJ/mol (17%) off on average for molecules in water, and order 49 of 53 clearly different pairs rightly, but its differences are about as far off as the measured ones are large. Against films' etch rates it's 27 kJ/mol (30%) off for Si, Ge and their compounds, and 44 (54%) too low for metals' oxides. It orders only 24 of 35 clear pairs of films rightly, and wrongly makes nitride faster than silica in dilute HF, and Ge slower than Si in H₂O₂.", "The etchant's parts start together, and the cost of bringing them together from a dilute bath is left out."], "members": [{"member": "SiH₃–OH", "note": "Associative. Its zero leaves out the coming together of HF and H₃O⁺ from a dilute bath, whose free energy is +21 kJ/mol by ωB97M-V at 1 mol/L, from three waters round each.", "ωB97M-V": 45.6, "PBE0-D3(BJ)": 45.6, "r²SCAN-D4": 44.3, "LC-ωPBE-D3(BJ)": 45.9, "CCSD(T)": 51.7, "ωB97M-V in C-PCM": 47.2}, {"member": "SiH₂(GeH₃)–OH", "note": "Associative. Its zero leaves out the coming together of HF and H₃O⁺ from a dilute bath, whose free energy is +21 kJ/mol by ωB97M-V at 1 mol/L, from three waters round each.", "ωB97M-V": 45.9, "PBE0-D3(BJ)": 46.9, "r²SCAN-D4": 45.8, "LC-ωPBE-D3(BJ)": 45.5, "ωB97M-V in C-PCM": 53.1}, {"member": "SiH(GeH₃)₂–OH", "note": "Associative. Its zero leaves out the coming together of HF and H₃O⁺ from a dilute bath, whose free energy is +21 kJ/mol by ωB97M-V at 1 mol/L, from three waters round each.", "ωB97M-V": 43.8, "PBE0-D3(BJ)": 47.6, "r²SCAN-D4": 48.3, "LC-ωPBE-D3(BJ)": 44.1}, {"member": "Si(GeH₃)₃–OH", "note": "Associative. Its zero leaves out the coming together of HF and H₃O⁺ from a dilute bath, whose free energy is +21 kJ/mol by ωB97M-V at 1 mol/L, from three waters round each. Its record lists a doubt.", "ωB97M-V": 39.6, "PBE0-D3(BJ)": 51.2, "r²SCAN-D4": 54.6, "LC-ωPBE-D3(BJ)": 45.1, "ωB97M-V in C-PCM": 68.0}]}, {"quantity": "the path's highest free energy above the separate reactants at 25 °C, in kJ/mol", "methods_and_checks": ["Each cluster is a free molecule, whose name gives the bond that breaks after a dash, or as atoms 1 and 2 of its SMILES, and one step's rate isn't a film's etch rate. The functionals' values are def2-TZVPD single points by PySCF 2.15.1, in SMD water unless another continuum is named, on B3LYP-D4's structures, which a learned potential proposed, and with B3LYP-D4's vibrations. Any CCSD(T) is Psi4 1.11's DLPNO, with MP2's correction to the basis limit and ωB97M-V's solvation. The separate reactants are the cluster alone, and the etchant with its waters, each at 1 mol/L but for water, which is pure. Every method's barrier is along the path whose top is the lowest found by ωB97M-V, though it may start from a minimum beside that path, and every method's highest free energy is on that same path, which needn't be the lowest by the other methods. These calculations missed their check against measurements. ωB97M-V's barriers are 13 kJ/mol (17%) off on average for molecules in water, and order 49 of 53 clearly different pairs rightly, but its differences are about as far off as the measured ones are large. Against films' etch rates it's 27 kJ/mol (30%) off for Si, Ge and their compounds, and 44 (54%) too low for metals' oxides. It orders only 24 of 35 clear pairs of films rightly, and wrongly makes nitride faster than silica in dilute HF, and Ge slower than Si in H₂O₂.", "The etchant's parts start together, and the cost of bringing them together from a dilute bath is left out."], "members": [{"member": "SiH₃–OH", "ωB97M-V": 45.6, "PBE0-D3(BJ)": 45.6, "r²SCAN-D4": 44.3, "LC-ωPBE-D3(BJ)": 45.9, "CCSD(T)": 51.7, "ωB97M-V in C-PCM": 47.2}, {"member": "SiH₂(GeH₃)–OH", "ωB97M-V": 45.9, "PBE0-D3(BJ)": 46.9, "r²SCAN-D4": 45.8, "LC-ωPBE-D3(BJ)": 45.5, "ωB97M-V in C-PCM": 53.1}, {"member": "SiH(GeH₃)₂–OH", "ωB97M-V": 43.8, "PBE0-D3(BJ)": 47.6, "r²SCAN-D4": 48.3, "LC-ωPBE-D3(BJ)": 44.1}, {"member": "Si(GeH₃)₃–OH", "ωB97M-V": 39.6, "PBE0-D3(BJ)": 51.2, "r²SCAN-D4": 54.6, "LC-ωPBE-D3(BJ)": 45.1, "ωB97M-V in C-PCM": 68.0}]}]}